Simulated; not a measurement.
{"material": "P6₃/mmc InGaO₃(10-10) on P-3m1 AgScSe₂(10-10)", "family": "junctions of semiconductors and insulators", "design": {"substrate": "AgScSe2", "film": "InGaO3", "fit": 1}, "method": "One abrupt interface between two stoichiometric slabs in vacuum, at 0 K, with the film strained to the substrate. Indices are on the axes of each space group's standard setting. Each crystal was relaxed beforehand in r²SCAN+rVV10 in VASP. The learned potential PET-MAD ranked its faces and endings, and with D3 chose the arrangement, and but for magnetic metals and some other magnets set the film's thinning and inner displacements and each slab's far face, which DFT holds as they are. r²SCAN+rVV10 in our DFT code (PAW, 480 eV, dipole correction) relaxed up to 6 Å on each side of the interface, and the same atoms of each slab alone, for up to three pairs of endings. The values are those of the pair with the highest work of separation less the cost of its two cuts, which is the potential's less what the bare slabs gain in DFT. Band edges are those of the unstrained bulk crystals in HSE06, plus any spin–orbit shift from r²SCAN in VASP, lined up by the atoms' potentials in each slab's middle, and followed to the interface along any field there.", "check_against_measurements": {"summary": "The valence offsets were compared with published measurements on 103 pairs, whatever face was measured, and the conduction offsets on 40, many of them derived from measured gaps. They were 0.91 and 0.93 eV off (root mean square). Half of the valence offsets were within 0.38 eV, but 19 missed by over 1 eV, and the worst by 3.9 eV. Sorted afterwards, those with a face that is said to be made neutral by a partly filled plane, or with a warning of a field, did no better than predicting no change, and those with a gap of over 6 eV were about 1.2 eV off. The work and the dipole are unchecked. About a fifth of the library was added after this comparison: most of its magnets, ordered alloys and semimetals, every crystal of over 24 atoms, and those with Pr, Nd or a noble gas.", "properties": {"valence offset": {"bar": "missed, with a mean error in a change of 0.92 eV, against a bar of 0.35 and 1.76 for predicting no change", "least_change_taken_as_resolved": "0.95 eV"}, "conduction offset": {"bar": "missed, with a mean error in a change of 0.70 eV, against a bar of 0.35 and 1.42 for predicting no change", "least_change_taken_as_resolved": "0.95 eV"}}}, "warnings": ["Nothing tests how far the two crystals would react in time, or whether this interface could be grown. Other faces, endings or oxygen contents can give very different values."], "substrate": {"formula": "AgScSe2", "space_group": "P-3m1", "lattice_lengths_A": [3.885, 3.885, 6.591], "face": "(10-10)", "cells_in_the_ending": 1, "outer_planes_before_relaxing": "Se, AgSc at 1.1 Å, Se at 2.2 Å", "on_the_relaxed_bare_face": "each element's outermost atom lies at a depth of 0.0 Å for Se, 1.2 Å for Ag and 1.2 Å for Sc", "hse06_gap_eV": 1.35, "r2scan_rvv10_gap_without_spin_orbit_coupling_eV": 0.91, "spin_orbit_coupling_included": true, "bare_ionisation_energy_eV": 5.8, "bare_electron_affinity_eV": 4.45}, "film": {"formula": "InGaO3", "space_group": "P6_3/mmc", "lattice_lengths_A": [3.322, 3.322, 12.027], "face": "(10-10)", "cells_in_the_ending": 1, "outer_planes_before_relaxing": "GaO₂, In₂O₂ at 1.0 Å, GaO₂ at 1.9 Å, GaO₂ at 2.9 Å", "on_the_relaxed_bare_face": "each element's outermost atom lies at a depth of 0.0 Å for O, 0.3 Å for Ga and 1.0 Å for In", "note": "The lattice lengths are the unstrained crystal's, and the bare levels the strained film's.", "hse06_gap_eV": 3.3, "r2scan_rvv10_gap_without_spin_orbit_coupling_eV": 2.19, "spin_orbit_coupling_included": true, "bare_ionisation_energy_eV": 7.4, "bare_electron_affinity_eV": 4.1}, "fit": "2 cells of InGaO₃(10-10) on 3 of AgScSe₂(10-10), with [1-210] along [0001], in 76.8 Å² and 224 atoms; the film is strained by −0.8% and −3.1% in the plane and +2.1% along its normal", "values": {"valence_offset_eV": -2.15, "conduction_offset_eV": -0.2, "work_of_separation_J_per_m2": 1.12, "shortest_distance_across_A": 1.99, "interface_dipole_eV": -0.55, "alignment": "staggered (type II), with the lower conduction edge in InGaO₃ and the higher valence edge in AgScSe₂"}, "standard_errors": {}, "definitions": {"valence_offset_eV": "The film's valence edge less the substrate's.", "conduction_offset_eV": "The film's conduction edge less the substrate's.", "work_of_separation_J_per_m2": "The energy to part the interface into two relaxed slabs, with the film still strained.", "shortest_distance_across_A": "The shortest distance between an atom of the substrate and one of the film.", "interface_dipole_eV": "How far joining raises the film's levels against the substrate's, from where a common vacuum level puts them."}, "search": ["the learned potential PET-MAD, with D3's dispersion, relaxed 32 placings, and has a work of separation of 1.15 J/m² for this one", "AgScSe₂ ends, before relaxing and in one cell of its face, in Se, AgSc at 1.1 Å, Se at 2.2 Å", "InGaO₃ ends, before relaxing and in one cell of its face, in GaO₂, In₂O₂ at 1.0 Å, GaO₂ at 1.9 Å, GaO₂ at 2.9 Å"], "other_endings": [], "bonding": "shortest distance across 1.99 Å (O–Sc, the film's atom first); contacts within 1.17 times their covalent radii and 0.7 Å of both atoms' shortest: O–Sc 2.6 per nm² at 1.99–2.06 Å, Ga–Se 1.3 per nm² at 2.51 Å, In–Se 2.6 per nm² at 2.67–2.77 Å", "structure": {"cell_A": [[0.0, 6.591, 0.0], [-11.655, 0.0, 0.0], [0.0, 0.0, 57.6]], "symbols": "Se Ag Sc Se Se Ag Sc Se Se Ag Sc Se Se Ag Sc Se Se Ag Sc Se Se Ag Sc Se Se Ag Sc Se Se Ag Sc Se Se Ag Sc Se Se Ag Sc Se Se Ag Sc Se Se Ag Sc Se Se Ag Sc Se Se Ag Sc Se Se Ag Sc Se Se Ag Sc Se Se Ag Sc Se Se Ag Sc Se Se Ag Sc Se Se Ag Sc Se Se Ag Sc Se Ga O O In In O O Ga O O Ga O O In In O O Ga O O Ga O O In In O O Ga O O Ga O O In In O O Ga O O Ga O O In In O O Ga O O Ga O O In In O O Ga O O Ga O O In In O O Ga O O Ga O O In In O O Ga O O Ga O O In In O O Ga O O Ga O O In In O O Ga O O Ga O O In In O O Ga O O Ga O O In In O O Ga O O Ga O O In In O O Ga O O Ga O O In In O O Ga O O", "substrate_atoms": 84, "positions_from_the_learned_potential_A": [[-5.83, 1.6, 7.0], [-7.77, 6.53, 8.24], [-7.77, 2.93, 8.18], [-5.83, 4.68, 9.1], [-7.77, 1.69, 10.48], [-5.83, 6.48, 11.42], [-5.83, 3.29, 11.48], [-7.77, 4.83, 12.59], [-5.83, 1.76, 13.71], [-7.77, 0.0, 14.84], [-7.77, 3.3, 14.84], [-5.83, 4.83, 15.96], [-7.77, 1.76, 17.08], [-5.83, 0.0, 18.2], [-5.83, 3.3, 18.2], [-3.89, 4.83, 19.32], [-5.83, 1.76, 20.44], [-7.77, 0.0, 21.56], [-7.77, 3.3, 21.56], [-5.83, 4.83, 22.69], [-7.77, 1.76, 23.81], [-5.89, 0.07, 24.94], [-5.86, 3.32, 24.89], [-3.9, 4.89, 25.92], [-5.83, 1.92, 27.3], [-7.56, 0.18, 28.31], [-7.67, 3.54, 28.5], [-5.68, 5.05, 29.42], [-1.94, 1.6, 7.0], [-3.89, 6.53, 8.24], [-3.89, 2.93, 8.18], [-1.94, 4.68, 9.1], [-3.89, 1.69, 10.48], [-1.94, 6.48, 11.42], [-1.94, 3.29, 11.48], [-3.89, 4.83, 12.59], [-1.94, 1.76, 13.71], [-3.89, 0.0, 14.84], [-3.89, 3.3, 14.84], [-1.94, 4.83, 15.96], [-3.89, 1.76, 17.08], [-1.94, 0.0, 18.2], [-1.94, 3.3, 18.2], [-0.0, 4.83, 19.32], [-1.94, 1.76, 20.44], [-3.89, 0.0, 21.56], [-3.89, 3.3, 21.56], [-1.94, 4.83, 22.69], [-3.89, 1.76, 23.81], [-1.9, 0.08, 24.95], [-1.91, 3.31, 24.89], [-0.03, 4.87, 25.95], [-1.98, 1.92, 27.28], [-3.93, 0.14, 28.06], [-3.91, 3.58, 28.17], [-2.06, 5.06, 29.22], [-9.71, 1.6, 7.0], [-0.0, 6.53, 8.24], [-0.0, 2.93, 8.18], [-9.71, 4.68, 9.1], [-0.0, 1.69, 10.48], [-9.71, 6.48, 11.42], [-9.71, 3.29, 11.48], [-11.66, 4.83, 12.59], [-9.71, 1.76, 13.71], [-11.66, 0.0, 14.84], [-11.66, 3.3, 14.84], [-9.71, 4.83, 15.96], [-11.66, 1.76, 17.08], [-9.71, 0.0, 18.2], [-9.71, 3.3, 18.2], [-7.77, 4.83, 19.32], [-9.71, 1.76, 20.44], [-11.66, 0.0, 21.56], [-11.66, 3.3, 21.56], [-9.71, 4.83, 22.69], [-11.66, 1.76, 23.81], [-9.7, 0.08, 25.18], [-9.71, 3.34, 24.97], [-7.73, 4.86, 25.99], [-9.68, 1.95, 27.33], [-0.16, 0.22, 28.24], [-0.05, 3.51, 28.4], [-9.7, 5.25, 28.89], [-4.13, 3.45, 50.14], [-5.94, 3.44, 50.43], [-2.31, 3.45, 50.6], [-7.04, 1.8, 49.43], [-1.38, 1.8, 49.53], [-9.52, 1.8, 49.52], [-3.92, 1.8, 49.25], [-9.82, 3.44, 48.67], [-7.85, 3.45, 48.4], [-0.16, 3.44, 48.77], [-3.98, 1.8, 47.35], [-5.88, 1.8, 47.47], [-2.04, 1.79, 47.45], [-6.88, 3.45, 46.51], [-0.94, 3.44, 46.57], [-9.97, 3.44, 46.66], [-3.97, 3.45, 46.45], [-9.82, 1.8, 45.61], [-7.93, 1.8, 45.55], [-0.06, 1.79, 45.52], [-3.98, 3.44, 44.56], [-5.9, 3.46, 44.58], [-2.07, 3.43, 44.58], [-6.9, 1.8, 43.59], [-1.07, 1.8, 43.59], [-9.81, 1.8, 43.62], [-3.98, 1.8, 43.56], [-9.81, 3.44, 42.62], [-7.89, 3.43, 42.6], [-0.07, 3.46, 42.6], [-3.98, 1.8, 41.62], [-5.9, 1.81, 41.64], [-2.07, 1.79, 41.64], [-6.9, 3.45, 40.65], [-1.07, 3.45, 40.65], [-9.81, 3.44, 40.68], [-3.98, 3.44, 40.62], [-9.81, 5.09, 39.68], [-7.89, 5.08, 39.66], [-0.07, 5.11, 39.66], [-3.98, 3.44, 38.68], [-5.9, 3.46, 38.7], [-2.07, 3.43, 38.7], [-6.9, 1.8, 37.71], [-1.07, 1.8, 37.71], [-9.81, 1.8, 37.74], [-3.98, 1.8, 37.68], [-9.81, 3.44, 36.75], [-7.89, 3.43, 36.73], [-0.07, 3.46, 36.73], [-3.98, 1.81, 35.75], [-5.89, 1.82, 35.75], [-2.07, 1.82, 35.77], [-6.91, 3.45, 34.78], [-1.1, 3.45, 34.75], [-9.79, 3.43, 34.84], [-3.94, 3.43, 34.66], [-9.85, 5.05, 33.9], [-7.93, 5.12, 33.88], [-0.12, 5.1, 33.7], [-3.99, 3.41, 32.73], [-6.01, 3.55, 32.74], [-1.93, 3.29, 32.61], [-6.68, 1.74, 31.86], [-0.69, 1.76, 31.89], [-9.93, 1.72, 32.0], [-4.36, 1.8, 31.82], [-9.72, 3.28, 30.96], [-7.91, 3.08, 30.46], [-11.46, 3.01, 30.29], [-4.13, 0.15, 50.14], [-5.94, 0.15, 50.43], [-2.31, 0.15, 50.6], [-7.04, 5.09, 49.43], [-1.38, 5.09, 49.53], [-9.52, 5.09, 49.52], [-3.92, 5.09, 49.25], [-9.82, 0.15, 48.67], [-7.85, 0.15, 48.4], [-0.16, 0.15, 48.77], [-3.98, 5.09, 47.35], [-5.88, 5.09, 47.47], [-2.04, 5.09, 47.45], [-6.88, 0.15, 46.51], [-0.94, 0.15, 46.57], [-9.97, 0.15, 46.66], [-3.97, 0.15, 46.45], [-9.82, 5.09, 45.61], [-7.93, 5.09, 45.55], [-0.06, 5.09, 45.52], [-3.98, 0.15, 44.56], [-5.9, 0.16, 44.58], [-2.07, 0.14, 44.58], [-6.9, 5.09, 43.59], [-1.07, 5.09, 43.59], [-9.81, 5.09, 43.62], [-3.98, 5.09, 43.56], [-9.81, 0.15, 42.62], [-7.89, 0.14, 42.6], [-0.07, 0.16, 42.6], [-3.98, 5.09, 41.62], [-5.9, 5.11, 41.64], [-2.07, 5.08, 41.64], [-6.9, 0.15, 40.65], [-1.07, 0.15, 40.65], [-9.81, 0.15, 40.68], [-3.98, 0.15, 40.62], [-9.81, 1.8, 39.68], [-7.89, 1.78, 39.66], [-0.07, 1.81, 39.66], [-3.98, 0.15, 38.68], [-5.9, 0.16, 38.7], [-2.07, 0.14, 38.7], [-6.9, 5.09, 37.71], [-1.07, 5.09, 37.71], [-9.81, 5.09, 37.74], [-3.98, 5.09, 37.68], [-9.81, 0.15, 36.75], [-7.89, 0.14, 36.73], [-0.07, 0.16, 36.73], [-3.98, 5.08, 35.73], [-5.88, 5.06, 35.77], [-2.07, 5.09, 35.73], [-6.86, 0.14, 34.81], [-1.08, 0.16, 34.79], [-9.82, 0.12, 34.83], [-3.98, 0.16, 34.77], [-9.75, 1.77, 33.92], [-7.86, 1.79, 33.76], [-0.0, 1.81, 33.92], [-4.0, 0.21, 32.82], [-5.92, 0.02, 32.86], [-2.06, 0.4, 32.83], [-7.05, 5.12, 31.87], [-1.47, 5.2, 31.84], [-9.61, 4.84, 31.99], [-3.68, 5.11, 32.07], [-9.8, 6.55, 31.07], [-7.92, 0.22, 30.93], [-0.02, 0.0, 30.95]], "relaxed_positions_A": [[-5.83, 1.6, 7.0], [-7.77, 6.53, 8.24], [-7.77, 2.93, 8.18], [-5.83, 4.68, 9.1], [-7.77, 1.69, 10.48], [-5.83, 6.48, 11.42], [-5.83, 3.29, 11.48], [-7.77, 4.83, 12.59], [-5.83, 1.76, 13.71], [-7.77, 0.0, 14.84], [-7.77, 3.3, 14.84], [-5.83, 4.83, 15.96], [-7.77, 1.76, 17.08], [-5.83, 0.0, 18.2], [-5.83, 3.3, 18.2], [-3.89, 4.83, 19.32], [-5.83, 1.76, 20.44], [-7.77, 0.0, 21.56], [-7.77, 3.3, 21.56], [-5.83, 4.83, 22.69], [-7.77, 1.76, 23.81], [-5.89, 0.07, 24.93], [-5.86, 3.32, 24.87], [-3.9, 4.91, 25.91], [-5.83, 1.91, 27.28], [-7.52, 0.19, 28.36], [-7.68, 3.52, 28.47], [-5.67, 5.01, 29.42], [-1.94, 1.6, 7.0], [-3.89, 6.53, 8.24], [-3.89, 2.93, 8.18], [-1.94, 4.68, 9.1], [-3.89, 1.69, 10.48], [-1.94, 6.48, 11.42], [-1.94, 3.29, 11.48], [-3.89, 4.83, 12.59], [-1.94, 1.76, 13.71], [-3.89, 0.0, 14.84], [-3.89, 3.3, 14.84], [-1.94, 4.83, 15.96], [-3.89, 1.76, 17.08], [-1.94, 0.0, 18.2], [-1.94, 3.3, 18.2], [0.0, 4.83, 19.32], [-1.94, 1.76, 20.44], [-3.89, 0.0, 21.56], [-3.89, 3.3, 21.56], [-1.94, 4.83, 22.69], [-3.89, 1.76, 23.81], [-1.89, 0.08, 24.94], [-1.91, 3.32, 24.87], [-0.03, 4.87, 25.94], [-1.98, 1.9, 27.26], [-3.95, 0.16, 28.13], [-3.91, 3.57, 28.11], [-2.06, 5.06, 29.21], [-9.71, 1.6, 7.0], [-0.0, 6.53, 8.24], [-0.0, 2.93, 8.18], [-9.71, 4.68, 9.1], [-0.0, 1.69, 10.48], [-9.71, 6.48, 11.42], [-9.71, 3.29, 11.48], [-11.66, 4.83, 12.59], [-9.71, 1.76, 13.71], [-11.66, 0.0, 14.84], [-11.66, 3.3, 14.84], [-9.71, 4.83, 15.96], [-11.66, 1.76, 17.08], [-9.71, 0.0, 18.2], [-9.71, 3.3, 18.2], [-7.77, 4.83, 19.32], [-9.71, 1.76, 20.44], [-11.66, 0.0, 21.56], [-11.66, 3.3, 21.56], [-9.71, 4.83, 22.69], [-11.66, 1.76, 23.81], [-9.69, 0.1, 25.2], [-9.71, 3.35, 24.95], [-7.72, 4.86, 25.99], [-9.69, 1.95, 27.33], [-0.16, 0.22, 28.24], [-0.06, 3.5, 28.37], [-9.7, 5.25, 28.88], [-4.12, 3.45, 50.13], [-5.94, 3.45, 50.42], [-2.31, 3.45, 50.59], [-7.04, 1.8, 49.42], [-1.37, 1.8, 49.52], [-9.52, 1.8, 49.51], [-3.92, 1.8, 49.24], [-9.82, 3.45, 48.66], [-7.85, 3.45, 48.38], [-0.16, 3.44, 48.75], [-3.98, 1.8, 47.33], [-5.87, 1.8, 47.46], [-2.03, 1.8, 47.44], [-6.88, 3.45, 46.5], [-0.94, 3.44, 46.55], [-9.96, 3.45, 46.65], [-3.97, 3.45, 46.43], [-9.82, 1.8, 45.6], [-7.92, 1.8, 45.54], [-0.06, 1.8, 45.51], [-3.98, 3.45, 44.54], [-5.89, 3.46, 44.57], [-2.06, 3.43, 44.56], [-6.89, 1.8, 43.58], [-1.06, 1.8, 43.58], [-9.8, 1.8, 43.6], [-3.98, 1.8, 43.55], [-9.81, 3.45, 42.61], [-7.89, 3.43, 42.59], [-0.07, 3.46, 42.59], [-3.98, 1.8, 41.61], [-5.89, 1.81, 41.63], [-2.06, 1.79, 41.63], [-6.89, 3.45, 40.64], [-1.06, 3.45, 40.64], [-9.8, 3.45, 40.67], [-3.98, 3.45, 40.61], [-9.81, 5.09, 39.67], [-7.89, 5.08, 39.65], [-0.07, 5.11, 39.65], [-3.98, 3.45, 38.67], [-5.89, 3.46, 38.69], [-2.06, 3.43, 38.69], [-6.89, 1.8, 37.7], [-1.06, 1.8, 37.7], [-9.8, 1.8, 37.73], [-3.98, 1.8, 37.67], [-9.81, 3.45, 36.73], [-7.89, 3.43, 36.71], [-0.07, 3.46, 36.71], [-3.97, 1.81, 35.72], [-5.88, 1.82, 35.75], [-2.07, 1.82, 35.77], [-6.91, 3.45, 34.76], [-1.11, 3.45, 34.73], [-9.78, 3.43, 34.84], [-3.93, 3.43, 34.65], [-9.85, 5.05, 33.88], [-7.92, 5.12, 33.86], [-0.12, 5.1, 33.71], [-3.99, 3.41, 32.71], [-6.0, 3.54, 32.75], [-1.93, 3.29, 32.61], [-6.68, 1.74, 31.84], [-0.68, 1.77, 31.87], [-9.93, 1.72, 31.98], [-4.34, 1.81, 31.81], [-9.73, 3.29, 30.93], [-7.91, 3.1, 30.47], [-11.47, 3.03, 30.29], [-4.12, 0.15, 50.13], [-5.94, 0.15, 50.42], [-2.31, 0.15, 50.59], [-7.04, 5.1, 49.42], [-1.37, 5.09, 49.52], [-9.52, 5.09, 49.51], [-3.92, 5.09, 49.24], [-9.82, 0.15, 48.66], [-7.85, 0.15, 48.38], [-0.16, 0.15, 48.75], [-3.98, 5.1, 47.33], [-5.87, 5.1, 47.46], [-2.03, 5.09, 47.44], [-6.88, 0.15, 46.5], [-0.94, 0.15, 46.55], [-9.96, 0.15, 46.65], [-3.97, 0.15, 46.43], [-9.82, 5.09, 45.6], [-7.92, 5.1, 45.54], [-0.06, 5.09, 45.51], [-3.98, 0.15, 44.54], [-5.89, 0.16, 44.57], [-2.06, 0.14, 44.56], [-6.89, 5.09, 43.58], [-1.06, 5.09, 43.58], [-9.8, 5.09, 43.6], [-3.98, 5.09, 43.55], [-9.81, 0.15, 42.61], [-7.89, 0.14, 42.59], [-0.07, 0.16, 42.59], [-3.98, 5.09, 41.61], [-5.89, 5.11, 41.63], [-2.06, 5.08, 41.63], [-6.89, 0.15, 40.64], [-1.06, 0.15, 40.64], [-9.8, 0.15, 40.67], [-3.98, 0.15, 40.61], [-9.81, 1.8, 39.67], [-7.89, 1.79, 39.65], [-0.07, 1.81, 39.65], [-3.98, 0.15, 38.67], [-5.89, 0.16, 38.69], [-2.06, 0.14, 38.69], [-6.89, 5.09, 37.7], [-1.06, 5.09, 37.7], [-9.8, 5.09, 37.73], [-3.98, 5.09, 37.67], [-9.81, 0.15, 36.73], [-7.89, 0.14, 36.71], [-0.07, 0.16, 36.71], [-3.98, 5.09, 35.7], [-5.87, 5.06, 35.76], [-2.07, 5.09, 35.74], [-6.85, 0.14, 34.79], [-1.09, 0.16, 34.77], [-9.82, 0.12, 34.82], [-3.98, 0.17, 34.75], [-9.75, 1.77, 33.89], [-7.86, 1.79, 33.75], [-0.0, 1.82, 33.92], [-4.0, 0.21, 32.79], [-5.91, 0.02, 32.85], [-2.06, 0.41, 32.82], [-7.04, 5.1, 31.84], [-1.47, 5.2, 31.81], [-9.63, 4.84, 31.99], [-3.68, 5.11, 32.08], [-9.8, 6.53, 31.04], [-7.93, 0.22, 30.94], [-0.01, -0.0, 30.97]], "largest_force_eV_per_A": 0.072}, "run_times": ["structure search with the learned potential PET-MAD and D3 (224 atoms): 824 s on 16 vCPUs (AMD EPYC).", "r²SCAN+rVV10 potentials and edges of a bulk crystal in our DFT code, 2 runs (4 to 10 atoms): 3 to 6 s each on 16 vCPUs (AMD EPYC).", "HSE06 band edges of a bulk crystal in our DFT code, 2 runs (4 to 10 atoms): 8 to 14 s each on 16 vCPUs (AMD EPYC).", "r²SCAN+rVV10 relaxation of a slab in our DFT code, 3 runs (84 to 224 atoms): 129 to 2,127 s each on 16 vCPUs (AMD EPYC, Intel Xeon).", "r²SCAN+rVV10 single point of a slab in our DFT code, 3 runs (84 to 224 atoms): 140 to 693 s each on 16 vCPUs (Intel Xeon)."]}